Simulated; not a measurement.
{"series": "Adsorption of SiH3(NiPr2) on monoclinic HfO₂(001)", "what_changes": "how the surface is ended", "about": "These values are gathered from the members' own records, and the series may have further members that aren't given here. A pair of members is compared in the methods that have both. The methods disagree on it if two put it in opposite orders, each by more than any stated margin, and it's otherwise too close to tell if one is within that margin. Signs are counted likewise. A percentage is null where the mean size is within the margin. Agreement between methods doesn't show that they're right.", "quantities": [{"quantity": "adsorption energy, in eV", "methods_and_checks": ["Plane-wave PAW DFT, with one adsorbate in a periodic slab's cell. A learned potential proposed the poses, r²SCAN+rVV10 relaxed the best, and the other functionals took its lowest structure, which they relaxed again on metals and left as it was elsewhere, so another form may be lower in them. Each value is for the lowest structure found in which the adsorbate stays whole, counted from the clean slab and the free adsorbate, and is negative for binding. A member that reacted in every start, or in effect in its lowest structure, is missing. Reactions weren't searched for and no barrier was calculated, so a member with no remark on a lower product may be only metastable too. Members can also differ in their cell, as each one's coverage shows, and unlike surfaces in their slab's thickness and in how fully they're ended."], "members": [{"member": "bare monoclinic HfO₂(001)", "note": "0.9 per nm²; Si bonded to the surface's O at 1.68 Å, with 1 Hf–O bond of the slab opened; counted from a metastable form of the clean slab; the search also met a lower product of a reaction, at -2.68 eV in r²SCAN+rVV10; its class is unchecked against measurements", "r²SCAN+rVV10": -2.29, "rev-vdW-DF2": -1.82, "RPBE-D3": -1.68, "HSE06-D3": -2.55, "ωB97M-V": -2.24}, {"member": "fluorinated monoclinic HfO₂(001), with 7.6 bridging F per nm²", "note": "0.9 per nm²; H bonded to the surface's Hf at 2.14 Å; counted from a metastable form of the clean slab; its class is unchecked against measurements", "r²SCAN+rVV10": -0.98, "rev-vdW-DF2": -0.8, "RPBE-D3": -0.84, "HSE06-D3": -1.09, "ωB97M-V": -1.02}, {"member": "aminated monoclinic HfO₂(001), with 3.8 bridging NH₂ and 3.8 bridging OH per nm²", "note": "0.9 per nm²; H partly bonded to the surface's Hf at 2.45 Å; counted from a metastable form of the clean slab; its class is unchecked against measurements", "r²SCAN+rVV10": -0.74, "rev-vdW-DF2": -0.61, "RPBE-D3": -0.72, "HSE06-D3": -0.88, "ωB97M-V": -0.82}, {"member": "hydroxylated monoclinic HfO₂(001), with 7.6 bridging OH per nm²", "note": "0.9 per nm²; H bonded to the surface's Hf at 2.00 Å, hydrogen-bonded; its class is unchecked against measurements", "r²SCAN+rVV10": -1.07, "rev-vdW-DF2": -0.79, "RPBE-D3": -0.7, "HSE06-D3": -1.26, "ωB97M-V": -1.08}], "agreement": {"margin": 0.05, "all methods": {"on_each_member's_sign": {"agree": 4, "disagree": 0}, "on_each_pair's_order": {"agree": 4, "disagree": 1, "too_close_to_tell": 1}}, "rev-vdW-DF2 against r²SCAN+rVV10": {"on_each_member's_sign": {"agree": 4, "disagree": 0}, "on_each_pair's_order": {"agree": 5, "disagree": 0, "too_close_to_tell": 1}, "mean_difference": 0.265, "mean_absolute_difference_as_percent_of_the_mean_size": 20.9, "mean_absolute_difference_in_changes_between_members_as_percent_of_their_mean_size": 23.6}, "RPBE-D3 against r²SCAN+rVV10": {"on_each_member's_sign": {"agree": 4, "disagree": 0}, "on_each_pair's_order": {"agree": 4, "disagree": 1, "too_close_to_tell": 1}, "mean_difference": 0.285, "mean_absolute_difference_as_percent_of_the_mean_size": 22.4, "mean_absolute_difference_in_changes_between_members_as_percent_of_their_mean_size": 42.2}, "HSE06-D3 against r²SCAN+rVV10": {"on_each_member's_sign": {"agree": 4, "disagree": 0}, "on_each_pair's_order": {"agree": 6, "disagree": 0}, "mean_difference": -0.175, "mean_absolute_difference_as_percent_of_the_mean_size": 13.8, "mean_absolute_difference_in_changes_between_members_as_percent_of_their_mean_size": 10.5}, "ωB97M-V against r²SCAN+rVV10": {"on_each_member's_sign": {"agree": 4, "disagree": 0}, "on_each_pair's_order": {"agree": 6, "disagree": 0}, "mean_difference": -0.02, "mean_absolute_difference_as_percent_of_the_mean_size": 3.5, "mean_absolute_difference_in_changes_between_members_as_percent_of_their_mean_size": 8.9}}}]}